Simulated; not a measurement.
{"series": "Selective deposition: each precursor on a layer of MeSO₃H [methanesulfonic acid] on bare Mo(110)", "what_changes": "the precursor", "about": "These values are gathered from the members' own records, and the series may have further members that aren't given here. A pair of members is compared in the methods that have both. The methods disagree on it if two put it in opposite orders, each by more than any stated margin, and it's otherwise too close to tell if one is within that margin. Signs are counted likewise. A percentage is null where the mean size is within the margin. Agreement between methods doesn't show that they're right.", "quantities": [{"quantity": "the whole precursor's adsorption energy on the full layer, in eV", "methods_and_checks": ["Plane-wave PAW DFT on slabs in the DFT code. Learned potentials proposed the structures, r²SCAN+rVV10 converged them, and any other method is a single point on those. Energies have no zero-point terms. Each member has the fastest of its searched reactions, by transition-state theory at 250 °C and 10 Pa, so the sort can change along the series. A product can fall back until its by-product leaves, or until a further step uses it up, which is assumed to take a second. An H atom that splits off an arriving molecule on a metal is assumed not to return. The layer is one packing in a small periodic cell, on an ideal slab, and a missing molecule repeats in every cell. A real layer has a range of gaps, and boundaries and dirt, and can spread aside to make room. A co-reactant can also change it, as by hydrolysing a silane's remaining ligands. So these numbers don't say whether a real film grows. No barrier in a layer has been checked against a measurement. Forty cases on layers were searched again, from another seed and with twice the effort. In r²SCAN+rVV10, 76 bound states moved by 0.06 eV on average (5% of the binding), and three were lower by 0.2 to 0.9 eV. 126 reactions' tops moved by 0.15 eV (13% of their mean distance from the gas's level): 12 were lower by 0.2 to 1.3 eV, and 14 higher by 0.2 to 1.0. So the fastest rate at 250 °C moved over a hundredfold on 17 of 75 faces. Both searches share their potentials and their rules for sites, and can miss the same path. These are calculated steps on ideal slabs, and no forecast of whether or where a film grows, even where the methods agree. A rule that we built on such steps called 22 of 50 published cases of selective deposition rightly (44%), where always saying “no selectivity” gets 25."], "members": [{"member": "Mo(CO)₆ [hexacarbonylmolybdenum]", "r²SCAN+rVV10": -0.49, "rev-vdW-DF2": -0.39, "optB88-vdW": -0.58}, {"member": "MoCl₅ [molybdenum pentachloride]", "note": "It's held by a transfer of charge, with no bond, and so this depends on its coverage.", "r²SCAN+rVV10": -2.03, "rev-vdW-DF2": -1.66, "optB88-vdW": -1.88}]}, {"quantity": "the energy of the fastest reaction's top on the full layer, from the reactants, in eV", "methods_and_checks": ["Plane-wave PAW DFT on slabs in the DFT code. Learned potentials proposed the structures, r²SCAN+rVV10 converged them, and any other method is a single point on those. Energies have no zero-point terms. Each member has the fastest of its searched reactions, by transition-state theory at 250 °C and 10 Pa, so the sort can change along the series. A product can fall back until its by-product leaves, or until a further step uses it up, which is assumed to take a second. An H atom that splits off an arriving molecule on a metal is assumed not to return. The layer is one packing in a small periodic cell, on an ideal slab, and a missing molecule repeats in every cell. A real layer has a range of gaps, and boundaries and dirt, and can spread aside to make room. A co-reactant can also change it, as by hydrolysing a silane's remaining ligands. So these numbers don't say whether a real film grows. No barrier in a layer has been checked against a measurement. Forty cases on layers were searched again, from another seed and with twice the effort. In r²SCAN+rVV10, 76 bound states moved by 0.06 eV on average (5% of the binding), and three were lower by 0.2 to 0.9 eV. 126 reactions' tops moved by 0.15 eV (13% of their mean distance from the gas's level): 12 were lower by 0.2 to 1.3 eV, and 14 higher by 0.2 to 1.0. So the fastest rate at 250 °C moved over a hundredfold on 17 of 75 faces. Both searches share their potentials and their rules for sites, and can miss the same path. These are calculated steps on ideal slabs, and no forecast of whether or where a film grows, even where the methods agree. A rule that we built on such steps called 22 of 50 published cases of selective deposition rightly (44%), where always saying “no selectivity” gets 25."], "members": [{"member": "Mo(CO)₆ [hexacarbonylmolybdenum]", "note": "[CH₃O₃S]* + Mo(CO)₆ → [CH₃O₃S]Mo(CO)₅* + CO, where the inhibitor's group is in square brackets.", "r²SCAN+rVV10": 0.94, "rev-vdW-DF2": 1.07, "optB88-vdW": 0.81}, {"member": "MoCl₅ [molybdenum pentachloride]", "note": "[CH₃O₃S]* + MoCl₅ → Cl* + [CH₃O₃S]MoCl₄*, where the inhibitor's group is in square brackets. Its top is a constrained structure, and no saddle. Somewhere on its path other bonds changed too, or an inhibitor was pushed up.", "r²SCAN+rVV10": -0.5, "rev-vdW-DF2": 0.16, "optB88-vdW": -0.08}]}, {"quantity": "the whole precursor's adsorption energy on the layer with one molecule missing, in eV", "methods_and_checks": ["Plane-wave PAW DFT on slabs in the DFT code. Learned potentials proposed the structures, r²SCAN+rVV10 converged them, and any other method is a single point on those. Energies have no zero-point terms. Each member has the fastest of its searched reactions, by transition-state theory at 250 °C and 10 Pa, so the sort can change along the series. A product can fall back until its by-product leaves, or until a further step uses it up, which is assumed to take a second. An H atom that splits off an arriving molecule on a metal is assumed not to return. The layer is one packing in a small periodic cell, on an ideal slab, and a missing molecule repeats in every cell. A real layer has a range of gaps, and boundaries and dirt, and can spread aside to make room. A co-reactant can also change it, as by hydrolysing a silane's remaining ligands. So these numbers don't say whether a real film grows. No barrier in a layer has been checked against a measurement. Forty cases on layers were searched again, from another seed and with twice the effort. In r²SCAN+rVV10, 76 bound states moved by 0.06 eV on average (5% of the binding), and three were lower by 0.2 to 0.9 eV. 126 reactions' tops moved by 0.15 eV (13% of their mean distance from the gas's level): 12 were lower by 0.2 to 1.3 eV, and 14 higher by 0.2 to 1.0. So the fastest rate at 250 °C moved over a hundredfold on 17 of 75 faces. Both searches share their potentials and their rules for sites, and can miss the same path. These are calculated steps on ideal slabs, and no forecast of whether or where a film grows, even where the methods agree. A rule that we built on such steps called 22 of 50 published cases of selective deposition rightly (44%), where always saying “no selectivity” gets 25."], "members": [{"member": "Mo(CO)₆ [hexacarbonylmolybdenum]", "r²SCAN+rVV10": -0.46, "rev-vdW-DF2": -0.39, "optB88-vdW": -0.6}, {"member": "MoCl₅ [molybdenum pentachloride]", "note": "It's held by a transfer of charge, with no bond, and so this depends on its coverage.", "r²SCAN+rVV10": -2.9, "rev-vdW-DF2": -2.42, "optB88-vdW": -2.69}]}, {"quantity": "the energy of the fastest reaction's top on the layer with one molecule missing, from the reactants, in eV", "methods_and_checks": ["Plane-wave PAW DFT on slabs in the DFT code. Learned potentials proposed the structures, r²SCAN+rVV10 converged them, and any other method is a single point on those. Energies have no zero-point terms. Each member has the fastest of its searched reactions, by transition-state theory at 250 °C and 10 Pa, so the sort can change along the series. A product can fall back until its by-product leaves, or until a further step uses it up, which is assumed to take a second. An H atom that splits off an arriving molecule on a metal is assumed not to return. The layer is one packing in a small periodic cell, on an ideal slab, and a missing molecule repeats in every cell. A real layer has a range of gaps, and boundaries and dirt, and can spread aside to make room. A co-reactant can also change it, as by hydrolysing a silane's remaining ligands. So these numbers don't say whether a real film grows. No barrier in a layer has been checked against a measurement. Forty cases on layers were searched again, from another seed and with twice the effort. In r²SCAN+rVV10, 76 bound states moved by 0.06 eV on average (5% of the binding), and three were lower by 0.2 to 0.9 eV. 126 reactions' tops moved by 0.15 eV (13% of their mean distance from the gas's level): 12 were lower by 0.2 to 1.3 eV, and 14 higher by 0.2 to 1.0. So the fastest rate at 250 °C moved over a hundredfold on 17 of 75 faces. Both searches share their potentials and their rules for sites, and can miss the same path. These are calculated steps on ideal slabs, and no forecast of whether or where a film grows, even where the methods agree. A rule that we built on such steps called 22 of 50 published cases of selective deposition rightly (44%), where always saying “no selectivity” gets 25."], "members": [{"member": "Mo(CO)₆ [hexacarbonylmolybdenum]", "note": "[CH₃O₃S]* + Mo(CO)₆ → [CH₃O₃S]Mo(CO)₅* + CO, where the inhibitor's group is in square brackets.", "r²SCAN+rVV10": 0.71, "rev-vdW-DF2": 0.83, "optB88-vdW": 0.55}, {"member": "MoCl₅ [molybdenum pentachloride]", "note": "[CH₃O₃S]* + MoCl₅ → Cl* + [CH₃O₃S]MoCl₄*, where the inhibitor's group is in square brackets. Its top is a constrained structure, and no saddle.", "r²SCAN+rVV10": -1.09, "rev-vdW-DF2": -0.53, "optB88-vdW": -0.83}]}]}